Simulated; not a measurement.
{"material": "amorphous Sb₁₃As₁₁Si₆S₅₃.₉Se₁₆.₁", "family": "chalcogenide glasses", "design": {"Ge": 0, "As": 11, "Sb": 13, "Si": 6, "Ga": 0, "chalcogens": {"S": 77, "Se": 23}}, "nominal_atomic_percent": {"Sb": 13, "As": 11, "Si": 6, "S": 53.9, "Se": 16.1}, "method": "One small cell of this glass. Two learned potentials were used, both NEPs fitted to r²SCAN-D3. The second is the first, fitted further with 1,739 structures of Sb with S, Se or Te. The second quenched this cell from the melt, at the density of its own larger glasses. The first's quench, which is also among the runs, only gave the glass's own record its density. r²SCAN-D3 in the DFT code relaxed the atoms without spin, with the volume held, and HSE06 was run on the result. A gap lies between a cell's highest filled and lowest empty levels at Γ. The gap without tail states leaves about four orbitals per hundred atoms out of each band. The formation energy is from the elements' crystals, with no correction. The quench is many orders of magnitude faster than any real melt's, and the glass has no hydrogen or pores, so a deposited film may be denser or lighter. This composition may crystallise or unmix when it is really melted. The potentials' structures are approximate, which can leave the gaps a little too narrow, and the second's haven't been compared with measurements. No glass with Sb and without Ge was compared with measurements.", "check_against_measurements": "None of these values has been checked against measurements.", "atoms_in_the_cell": {"As": 9, "S": 44, "Sb": 11, "Se": 13, "Si": 5}, "shows_crystalline_order": false, "formation_energy_ev_per_atom": -0.177, "r2scan_gap_ev": null, "r2scan_gap_without_tail_states_ev": 2.018, "hse06_gap_ev": null, "hse06_gap_without_tail_states_ev": 2.587, "relaxation": {"converged": true, "largest_force_left_ev_per_angstrom": 0.021}, "structure_from_the_learned_potential": {"cubic_cell_side_angstrom": 13.19, "positions_angstrom": {"As": [[13.121, 6.812, 0.74], [6.783, 1.439, 8.387], [10.997, 6.126, 3.0], [11.696, 5.979, 6.748], [3.804, 9.549, 3.891], [13.016, 4.229, 3.271], [9.194, 8.026, 0.369], [7.481, 11.993, 6.621], [8.107, 1.814, 2.849]], "S": [[7.037, 4.642, 4.49], [0.614, 3.744, 6.422], [1.122, 7.013, 2.638], [9.513, 4.934, 1.862], [6.408, 4.439, 0.954], [4.412, 11.7, 0.058], [1.782, 5.372, 5.935], [10.29, 5.158, 11.567], [5.079, 11.346, 3.546], [9.817, 8.265, 2.478], [6.448, 7.887, 2.923], [0.504, 8.538, 5.825], [10.296, 12.442, 11.068], [8.147, 1.327, 0.619], [4.624, 8.367, 2.052], [2.961, 12.926, 0.853], [7.32, 10.446, 11.681], [1.97, 10.523, 3.109], [3.228, 3.035, 0.032], [10.608, 4.433, 8.015], [11.096, 7.852, 8.03], [5.834, 1.791, 3.132], [2.413, 12.007, 8.151], [12.699, 12.535, 2.644], [3.866, 11.827, 11.246], [5.615, 4.275, 10.818], [11.56, 2.498, 3.556], [7.626, 7.621, 6.422], [6.249, 7.895, 9.423], [9.625, 11.4, 7.094], [3.683, 1.756, 9.888], [0.139, 0.369, 5.809], [7.896, 1.064, 6.474], [2.307, 5.014, 9.625], [3.375, 7.663, 7.554], [12.061, 2.081, 10.697], [4.593, 4.272, 7.494], [0.736, 10.383, 12.468], [7.495, 9.613, 0.355], [3.877, 4.84, 3.094], [1.189, 10.49, 8.764], [1.607, 7.148, 12.344], [12.486, 10.98, 8.069], [6.761, 8.932, 7.721]], "Sb": [[4.087, 5.245, 0.669], [10.507, 0.82, 9.186], [2.122, 1.785, 5.943], [1.599, 12.636, 11.973], [9.43, 12.382, 0.986], [9.5, 10.213, 10.47], [12.052, 4.446, 10.012], [10.592, 3.496, 0.16], [5.107, 2.115, 11.894], [5.792, 6.674, 4.992], [0.015, 9.091, 3.472]], "Se": [[11.851, 0.238, 0.825], [13.185, 4.296, 0.834], [1.918, 2.036, 3.35], [8.447, 2.22, 9.941], [3.781, 10.884, 6.735], [8.83, 12.795, 3.5], [10.881, 9.388, 12.525], [4.43, 12.6, 5.303], [10.418, 10.175, 5.343], [6.715, 12.263, 8.911], [4.063, 8.137, 9.603], [2.498, 9.041, 12.983], [9.927, 5.856, 5.107]], "Si": [[13.087, 1.056, 3.826], [2.932, 5.601, 7.702], [4.051, 3.783, 9.491], [11.989, 9.324, 6.774], [5.796, 3.91, 2.926]]}}, "structure_relaxed_by_dft": {"cubic_cell_side_angstrom": 13.19, "positions_angstrom": {"As": [[13.052, 7.053, 0.731], [6.907, 1.306, 8.04], [11.086, 6.187, 2.887], [11.511, 5.788, 6.566], [3.654, 9.265, 4.245], [12.789, 4.362, 3.399], [9.479, 8.302, 0.137], [8.115, 12.369, 5.905], [8.0, 1.692, 2.798]], "S": [[6.859, 4.425, 4.797], [0.733, 3.262, 6.341], [1.104, 7.438, 2.553], [9.378, 5.045, 1.974], [5.943, 4.864, 1.357], [4.994, 11.522, 0.01], [1.497, 5.18, 6.312], [9.663, 4.956, 11.632], [5.406, 10.653, 4.828], [10.26, 9.116, 1.935], [6.614, 7.972, 3.54], [0.592, 8.609, 5.584], [10.77, 12.409, 10.752], [8.241, 2.21, 0.545], [4.833, 8.269, 2.53], [3.852, 13.142, 0.612], [7.573, 10.305, 11.068], [2.394, 10.764, 3.191], [2.943, 3.059, 0.006], [10.199, 4.528, 7.948], [11.617, 7.571, 8.006], [5.722, 1.781, 2.965], [2.095, 12.01, 8.797], [11.57, 12.47, 2.815], [4.267, 11.449, 11.227], [5.526, 4.508, 11.163], [11.309, 2.654, 3.474], [7.645, 7.076, 6.955], [6.007, 7.363, 9.733], [10.34, 12.03, 5.975], [4.169, 1.619, 10.203], [0.097, 0.32, 5.53], [8.31, 1.417, 6.181], [2.162, 4.575, 9.852], [3.051, 7.435, 7.84], [11.954, 2.336, 10.53], [4.586, 4.147, 7.749], [1.1, 10.632, 12.972], [8.067, 10.123, 13.039], [3.513, 4.373, 3.592], [0.939, 10.306, 9.01], [1.473, 7.329, 12.225], [12.419, 10.869, 7.975], [6.891, 8.486, 8.227]], "Sb": [[3.466, 5.147, 1.177], [10.451, 1.025, 9.095], [2.149, 1.662, 5.062], [2.21, 12.591, 11.929], [8.89, 12.737, 0.077], [9.765, 10.294, 9.823], [11.523, 4.716, 10.055], [10.425, 3.535, 0.317], [5.147, 2.33, 12.418], [5.784, 6.557, 5.402], [0.199, 9.622, 3.339]], "Se": [[11.481, 12.814, 0.625], [0.188, 4.634, 0.98], [1.364, 1.579, 2.574], [8.225, 2.173, 9.845], [4.181, 11.715, 8.053], [8.0, 12.49, 2.508], [11.093, 8.908, 11.476], [4.403, 12.348, 5.759], [10.284, 9.829, 5.39], [7.401, 12.135, 8.251], [3.918, 8.005, 9.799], [2.604, 8.999, 13.059], [9.933, 6.701, 4.949]], "Si": [[12.636, 0.952, 3.591], [2.807, 5.314, 7.983], [4.146, 3.701, 9.806], [12.083, 9.171, 6.682], [5.551, 3.896, 3.216]]}}, "notes_on_the_results": {"why_null": "Values of r2scan_gap_ev and hse06_gap_ev that aren't known to be sound are left out."}, "run_times": ["the first learned potential's quench at 0.5 K/ps in LAMMPS, 4 melts to a run, 4 runs (399 to 401 atoms): 5,853 to 6,442 s each on 4 vCPUs (AMD EPYC).", "the second learned potential's quench at 0.5 K/ps in LAMMPS, 16 melts to a run: 7,952 s on 16 vCPUs (AMD EPYC).", "the second learned potential's quench of small cells in LAMMPS, 6 cells to a run: 111 s on 8 vCPUs (AMD EPYC).", "r²SCAN-D3 relaxation of the atoms in the DFT code, 6 cells to a run: 456 s on 16 vCPUs (Intel Xeon).", "HSE06 single point, 6 cells to a run: 186 s on 16 vCPUs (Intel Xeon).", "r²SCAN-D3 single point, 6 cells to a run: 146 s on 16 vCPUs (Intel Xeon)."]}